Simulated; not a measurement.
{"film": "amorphous In–W oxide (In:W = 14:1)", "defect": "one H in an oxygen vacancy", "series": "Single H atoms in oxygen vacancies in amorphous In–W oxide (In:W = 14:1), from site to site", "method": "Plane-wave PAW DFT in our DFT code, at the one k-point (¼, ¼, ¼) and at the film's own fixed lattice. r²SCAN found the structures, with the middle of a smooth cutoff at 330 eV in the searches and then at 540 eV. HSE06, DD-PBE0 and HISS are single points at those structures, at 510 eV. DD-PBE0 has 1/ε∞ = 0.24 of exact exchange, by the film's calculated ε∞, and HISS is a double range-separated hybrid. An even number of electrons was relaxed without spin, and then tested for a lower magnetic state in r²SCAN, but in the hybrids' single points only at saddles with a narrow gap, and where W has about a fifth or more of r²SCAN's highest filled level. \"HSE06, relaxed\" is no single point, but has each structure converged again in HSE06. At each charge DFT relaxed starting structures about the site, and for a full shell that stayed there a learned potential proposed more. The lowest form at the site was taken, which needn't be the lowest in the cell. Where hops were searched, it then settled, step by step, into any lower minimum that it reaches with its electrons kept, either over less than 0.2 eV or, if that minimum is no hop away, by a way no higher than its lowest hop. Values are for the settled form unless they say otherwise. No search was made for single electrons on one or two W ions, which r²SCAN may not hold. Only forms with the H on metal were searched, and a hydroxyl beside trapped electrons may lie lower, as one did by 1.1 eV in r²SCAN in a cell of amorphous SnO₂. Further electrons count as the defect's if a metal within 4.2 Å of the H has a good share of them, so their trap may be a new bond beside it. Some starts at −1 moved metals, an O or the H by 1 to 3 Å to make room for one, and how fast such a form arises is unknown. The learned potential followed up only the first round of those starts, and only where that gave a new or lower form. A hop moves an O or H by over 1.5 Å to another site, or changes what an H is bonded to. It keeps any trapped electrons at every minimum and saddle on its way, and in r²SCAN has a barrier back of at least 0.15 eV. Its barrier is r²SCAN's highest saddle over the start, with no zero-point energy or correction for images. Where it has several, those within 0.1 eV of that one were tested too, and some lower ones, as where its prefactor is large. Its rate adds the waiting time over any of them that lengthens the wait by a quarter or more in some method. An untested one may still be the slowest. A rate is along that one way, and counts no time in any minimum but the start. A hop's end may fall further. A single hop may be undone, so these aren't the activation energies of diffusion. Climbing-image nudged elastic bands (NEBs) ran towards the likeliest neighbouring minima. A saddle was sought at each hump, and any that converged was relaxed down both sides, until saddles, or NEBs with no hump, joined the two ends, or a few rounds had run. The lowest hops found are given, with each sort of end in turn. Rates are from harmonic transition-state theory with quantum modes and no thermal expansion, times Skodje and Truhlar's tunnelling factor for a parabolic barrier. A prefactor is one saddle's rate divided by exp(−barrier/kT), so it includes the zero-point energy, which the barrier leaves out. Every method's rate has r²SCAN's prefactor, in which any other mode within 15 cm⁻¹ of zero counts as 15. The modes are the whole cell's, at the lower cutoff. Structures and charges are r²SCAN's. A metal counts as bonded to O and to H within 2.65 and 2.45 Å for In and 2.55 and 2.25 Å for W. A bond to O is broken or made if it passes that by 0.15 Å on both sides. Coordinates are in Å from the O, the vacant site, the H or the middle of two H.", "film's_making": "The film is modelled by 6 cubic and periodic cells of 156 atoms, with no surface and no hydrogen of their own. They're fully oxidised (In at +3, W at +6), so no cation dopes them, and they have no carriers. A learned potential cooled each from a melt, at 30 K/ps from 1,900 to 700 K, at no pressure. Its cations began mixed at random, and cells so small can't show whether they would separate. 1 more of this film's cells was dropped for beginning to crystallise. r²SCAN relaxed the cells to zero pressure, though a cube keeps a shear stress, mostly of 1 to 2 GPa, and aged them: it put a vacancy (neutral, and +2) or a proton at each O, or a hydride beside each metal atom, relaxed, undid that and relaxed again, and kept forms that were over 0.04 eV lower with no O–O or metal–metal bond. A wider search can still find lower ones. A sputtered or ALD film isn't made so, and its structure may differ.", "known_errors": "A random sample of defects was repeated, across some tens of amorphous oxides of In or Sn with various other cations. At the same structures, 55 r²SCAN barriers differed in VASP by 0.04 eV (root mean square; 5% of their mean). Against the RPA at the same structures, 227 barriers differed by 14% of their mean in r²SCAN, 8% in HSE06, 7% in DD-PBE0 and 18% in HISS (root mean squares). On average r²SCAN's were 7% lower, and HISS's 7% higher. The following tests are of the same methods in amorphous In–Ga–Zn oxides, and not in this film. At 34 sites r²SCAN's search was repeated with twice the effort and another seed. Of their 50 lowest barriers, 37 stayed within 0.05 eV. The rest moved by a median of 24%, and three several-fold, mostly as the defect began in another form. At the full cutoff and with opposite finite differences, 12 hops' r²SCAN prefactors moved by 0.08 of a decade (root mean square; 20%), but the harmonic approximation itself wasn't tested. Converged again in cells eight times as large, in r²SCAN at the lower cutoff, 61 barriers moved by 0.10 eV (root mean square; 12% of their mean), and most where the defect rearranges the film widely. Nine more had saddles whose filled level lay over r²SCAN's conduction edge or within 0.3 eV of it, and at least four of those ionised. Even with their electrons kept at the defect, the nine fell by 25% on average (17% in HSE06 at those structures), and two by over 75%.", "lab_check": "Nothing that this method gives for defects in this film has been checked against measurements. Against six measured amorphous oxides with Sn or Mg, HSE06's gaps were on average 31% too narrow, and HISS's and DD-PBE0's 12 and 15% off (root mean squares). What follows is of the same method in oxides of In, Ga and Zn alone. We found no measured barrier or rate that is known to be this defect's, so these values are unchecked. Models of films' anneals and transistors' drift that were built on like calculations have missed their tests against measurements.", "cell": {"atoms": "In56 W4 O96", "side_Å": 12.61, "film's_density_g/cm³": 7.04}, "site": "cell 5, site 85 (In4), an O that was chosen at random, apart from its cell's others", "charges": [{"charge": "+1", "start": {"vacant_O_site_in_the_perfect_film": {"its_metals_(and_how_many_O_each_has)": "In at 2.14 Å (6 O), In at 2.19 Å (5 O), In at 2.21 Å (6 O), In at 2.25 Å (7 O)", "Bader_charge_e": -1.27, "electron's_potential_energy_over_the_mean_at_O_eV": 0.02}, "hydrogen_is": "H on metal", "hydrogen": [{"nearest_O_Å": 2.59, "its_metals": "In at 1.96 Å (5 O), In at 2.00 Å (5 O)", "Bader_charge_e": -0.44}]}, "search": "36 relaxations at neighbouring places, 11 NEBs and 11 saddles", "ionising": "It can give electrons to the conduction band, as it becomes a hydroxyl. In r²SCAN the lowest such way found has its top 0.75 eV over the start. That is only an upper bound, and has no rate, since the band lies well over its true edge at this k-point. That way is lower than any hop that was found at this charge, so in r²SCAN it would probably ionise first.", "hops": [{"hop": "from H on metal to a hydroxyl", "saddles_on_the_way": 1, "H_moves_Å": [3.01], "film's_change": {"furthest_move": "In by 1.69 Å", "move_over_0.5_Å": "4 In and 3 O", "bonds_broken": "6 In–O", "bonds_made": "5 In–O"}, "saddle": {"its_unstable_mode_moves_most": "H", "hydrogen": [{"nearest_O_Å": 1.478, "its_metals": "In at 1.83 Å (4 O), In at 2.06 Å (4 O)", "Bader_charge_e": -0.08}], "atoms_within_3.5_Å_of_the_moving_H_xyz": "H 0.00 0.00 0.00; O -1.19 -0.16 0.86; In 1.62 -0.36 -0.77; In -0.79 1.86 0.39; O 1.43 -2.09 0.55; In -0.31 -1.90 1.78; O 0.49 -1.20 -2.41; O -1.18 1.90 -1.66; O 0.84 2.23 1.69; In -2.88 -0.99 -0.32; O -1.42 -2.75 -0.10; In -0.78 0.43 -3.04; O 1.30 -0.74 2.95; O 3.24 0.16 0.68; O -2.36 -0.99 -2.34", "imaginary_wavenumber_cm⁻¹": 957}, "end": {"hydrogen_is": "a hydroxyl", "hydrogen": [{"nearest_O_Å": 0.97, "next_O_Å": 2.2, "between_those_O_Å": 3.17, "nearest_O's_metals": "In at 2.20 Å (6 O), In at 2.27 Å (6 O)", "Bader_charge_e": 0.53}], "trapped_electrons": {"of_the_highest_filled_level": "In with 4 O has 18% (and gains 0.65 e), In with 4 O has 10% (and gains 0.27 e)", "closest_of_those_metals": "In–In at 2.95 Å, against 3.25 in the perfect film"}}, "end_over_the_start_eV": {"r²SCAN": -0.34, "HSE06": -0.6, "DD-PBE0": -0.57, "HISS": -0.59, "HSE06, relaxed": -0.6}, "barrier_eV": {"r²SCAN": 1.34, "HSE06": 1.3, "DD-PBE0": 1.32, "HISS": 1.41, "HSE06, relaxed": 1.34}, "barrier's_range_across_methods": {"eV": 0.11, "percent_of_their_mean": 8}, "zero-point_change_eV": 0.0, "rates": {"100 °C": {"prefactor_THz": 1.6, "log10_of_the_rate_per_second": {"r²SCAN": -5.9, "HSE06": -5.4, "DD-PBE0": -5.6, "HISS": -6.8, "HSE06, relaxed": -5.9}, "range_in_decades": 1.4, "H's_rate_over_D's": 2.0}, "250 °C": {"prefactor_THz": 1.2, "log10_of_the_rate_per_second": {"r²SCAN": -0.9, "HSE06": -0.5, "DD-PBE0": -0.6, "HISS": -1.5, "HSE06, relaxed": -0.8}, "range_in_decades": 1.0, "H's_rate_over_D's": 1.6}, "400 °C": {"prefactor_THz": 1.0, "log10_of_the_rate_per_second": {"r²SCAN": 1.9, "HSE06": 2.3, "DD-PBE0": 2.1, "HISS": 1.5, "HSE06, relaxed": 2.0}, "range_in_decades": 0.8, "H's_rate_over_D's": 1.5}}}, {"hop": "H moves among the metals", "saddles_on_the_way": 1, "H_moves_Å": [3.07], "film's_change": {"furthest_move": "O by 1.27 Å", "move_over_0.5_Å": "1 O", "bonds_broken": "2 In–O", "bonds_made": "2 In–O"}, "saddle": {"its_unstable_mode_moves_most": "H", "hydrogen": [{"nearest_O_Å": 2.185, "its_metals": "In at 1.93 Å (5 O), In at 2.09 Å (5 O), In at 2.37 Å (6 O)", "Bader_charge_e": -0.41}], "atoms_within_3.5_Å_of_the_moving_H_xyz": "H 0.00 0.00 0.00; In -0.84 -0.23 -1.73; In 1.51 1.45 0.01; O -0.44 -2.05 -0.60; O -0.03 1.83 -1.38; In 1.51 -1.55 0.96; O -1.31 1.80 1.01; O 1.55 0.45 1.85; In -0.47 0.47 2.51; O -0.41 -1.70 2.06; O 2.80 -0.48 -0.47; O 0.89 -0.21 -2.93; In -2.05 -2.41 0.73", "imaginary_wavenumber_cm⁻¹": 178}, "end": {"hydrogen_is": "H on metal", "hydrogen": [{"nearest_O_Å": 2.403, "its_metals": "In at 1.88 Å (5 O), In at 1.89 Å (5 O), In at 2.19 Å (6 O)", "Bader_charge_e": -0.44}]}, "end_over_the_start_eV": {"r²SCAN": 1.4, "HSE06": 1.51, "DD-PBE0": 1.5, "HISS": 1.68}, "barrier_eV": {"r²SCAN": 1.87, "HSE06": 1.92, "DD-PBE0": 1.92, "HISS": 2.1, "HSE06, relaxed": 1.92}, "barrier's_range_across_methods": {"eV": 0.24, "percent_of_their_mean": 12}, "zero-point_change_eV": -0.04, "rates": {"100 °C": {"prefactor_THz": 150.0, "log10_of_the_rate_per_second": {"r²SCAN": -11.0, "HSE06": -11.8, "DD-PBE0": -11.8, "HISS": -14.2, "HSE06, relaxed": -11.8}, "range_in_decades": 3.2, "H's_rate_over_D's": 1.1}, "250 °C": {"prefactor_THz": 140.0, "log10_of_the_rate_per_second": {"r²SCAN": -3.8, "HSE06": -4.4, "DD-PBE0": -4.4, "HISS": -6.1, "HSE06, relaxed": -4.3}, "range_in_decades": 2.3, "H's_rate_over_D's": 1.1}, "400 °C": {"prefactor_THz": 140.0, "log10_of_the_rate_per_second": {"r²SCAN": 0.2, "HSE06": -0.3, "DD-PBE0": -0.2, "HISS": -1.6, "HSE06, relaxed": -0.2}, "range_in_decades": 1.8, "H's_rate_over_D's": 1.1}}, "notes": ["At the end, relaxing in HSE06 led to another structure, with a move of 1.0 Å, so that has no value."]}]}], "note_on_the_runs": "A run of rough relaxations has up to four, with the time of all and the steps of the longest.", "run_times": ["rough r²SCAN relaxations of a search, in our DFT code, 9 runs (156 atoms): 502 to 2,011 s each on 4 vCPUs (AMD EPYC, Intel Xeon).", "rough r²SCAN bands, with their saddles and descents, in our DFT code, 11 runs (156 atoms): 436 to 4,786 s each on 4 vCPUs (AMD EPYC, Intel Xeon).", "r²SCAN saddle search and single point, in our DFT code, 3 runs (156 atoms): 214 to 777 s each on 8 vCPUs (AMD EPYC, Intel Xeon).", "single points in HSE06, DD-PBE0, HISS, with the search for lower states, in our DFT code, 4 runs (156 atoms): 41 to 123 s each on one H100.", "HSE06 saddle search and single point, in our DFT code, 2 runs (156 atoms): 39 to 42 s each on one H100.", "r²SCAN relaxation and single point, in our DFT code, 2 runs (156 atoms): 762 to 764 s each on 8 vCPUs (Intel Xeon).", "HSE06 relaxation and single point, in our DFT code, 2 runs (156 atoms): 26 to 30 s each on one H100.", "the whole cell's rough r²SCAN force constants, by finite differences, in our DFT code, 3 runs (156 atoms): 170 to 190 s each on one H100."]}